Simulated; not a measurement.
{"title": "Diffusion of Br through Ni₂Al₃, as an interstitial", "series": ["Br in intermetallic compounds, between the sites", "Light impurities in Ni₂Al₃, between the sites"], "method": "Plane-wave PAW DFT in VASP 6.6.1, in a neutral periodic cell of the ideal crystal, of fixed size, with no spin–orbit coupling. The supercells have no spin, though PBEsol tested the guest's main structures for a moment. The learned potentials PET-MAD-S 1.6 and PET-OMat-S 1.0 proposed structures and shaped the optimiser's steps, and give none of the values. r²SCAN relaxed them with quicker settings: a coarse 2×2×2 k-mesh, a smearing of 0.2 eV, a cutoff of 400 eV, and softer PAW datasets, some with fewer semicore shells. Those also gave the guest's force constants, by central differences with the host held still. Its final energies are single points at 500 eV, with the recommended or harder datasets, on a 5×5×5 mesh in the coarse mesh's density (Harris's energy), extrapolated from a smearing of 0.1 eV to none. For those each structure was given any symmetry that it had within 0.1 Å, and stretched to those datasets' lattice, which was relaxed at 800 eV. r²SCAN+rVV10, PBEsol and RPBE gave single points at those structures on the coarse mesh, stretched to each one's own lattice (for r²SCAN+rVV10 only to first order, by the pressure), and take r²SCAN's correction for the mesh and its force constants. Each relaxed its own gases and elements.", "search": "Between them the potentials found 54 forms and tried 211 paths. r²SCAN's runs on those that could matter numbered 72 for single points, 5 for relaxations and 4 for searches for saddles. Each new saddle that converged was followed down to its ends. Twenty random cases were searched again, harder and from another seed but with the same potentials. They gave no path that was over 0.02 eV (1%) lower. The guest may push out a host atom that stays near, but the crystal has no other defect. In a real film, grain boundaries are often much faster than the lattice.", "definitions": "A migration barrier is the highest saddle of the lowest path found on which the guest can travel without end in those directions, over its lowest form. Directions are on the conventional cell's three axes. The diffusivity is a lone interstitial's, from harmonic transition-state theory for each hop found, summed over the crystal's network of them. It counts only the guest's own vibrations, and leaves out the host's, tunnelling, recrossing, expansion, melting and changes of phase. The theory fails where a barrier is under a few kT, and an error of 0.1 eV is 0.75 decades at 400 °C. The activation energy and D₀ are those of the tangent to ln D against 1/kT. The permeability is the interstitials' steady flux times a film's thickness, with 1 bar of each named gas on one side and no guest on the other. It assumes a dilute solution, surfaces in equilibrium with the gases, and that no compound of the guest forms, so under a reactive gas it's only a coefficient, to be scaled down to the guest's real activity. A relaxation volume is the defect's swelling of the crystal at a fixed shape: the rise in the cell's pressure times its volume, over the bulk modulus for an even scaling of the perfect crystal. A free crystal's can differ much where the crystal is anisotropic or its atoms shift under pressure, and a small one even in sign. The strain energy is roughly what the even swelling would release, and hasn't been taken off.", "known_errors": "We found no sound measurement for this sort of guest and host, so these values are unchecked. In tests, a still finer mesh moved barriers by up to 0.04 eV (3%) in eight cases, harder datasets at 600 eV by up to 0.01 eV (1%) in six, and a self-consistent density by as much in five. The fine mesh's own correction can be 0.2 eV (about 10%), so the path that the coarse one chose may not be quite the lowest. The cell's size wasn't tested. Relaxation volumes come from the coarse mesh, and were up to 12% off for five interstitials, and probably about 20% for copper's vacancy, though one doubtful test gave 50%. A hop that seemed to lie well under the highest had only one single point, which can miss its top.", "doubts": ["Some of these results are doubtful; see the notes after them."], "host": {"name": "Ni₂Al₃", "structure": "Ni₂Al₃ type", "space_group": "P-3m1 (164)", "r²SCAN lattice constants, Å": [4.002, 4.001, 4.866], "r²SCAN bulk modulus, under a uniform stretch with no relaxation, GPa": 145, "supercell": "90 sites, about 12 Å or more from their images", "formation energy, eV per atom": {"r²SCAN": -0.65, "r²SCAN+rVV10": -0.64, "PBEsol": -0.62, "RPBE": -0.6}, "r²SCAN mean Bader charges, e": {"Ni": -2.64, "Al": 1.76}}, "traps": "In r²SCAN, the Al vacancy binds this guest by 3.35 eV. In r²SCAN, the Ni vacancy binds this guest by 1.51 eV. With vacancies in equilibrium, r²SCAN has at most about 10^-1 of the guests as interstitials at 400 °C. So a measured diffusivity would be that much lower, unless the guest moves faster with vacancies, which wasn't calculated. Such traps lower the effective diffusivity, but not the steady permeation by interstitials.", "values": {"migration barrier within the (0 0 1) plane, eV": {"static": {"r²SCAN": 1.04, "r²SCAN+rVV10": 1.01, "PBEsol": 0.72, "RPBE": 0.87}, "with zero-point energies": {"r²SCAN": 1.03, "r²SCAN+rVV10": 0.99, "PBEsol": 0.71, "RPBE": 0.86}}, "migration barrier in all three dimensions, eV": {"static": {"r²SCAN": 2.87, "r²SCAN+rVV10": 2.85, "PBEsol": 2.59, "RPBE": 2.51}, "with zero-point energies": {"r²SCAN": 2.86, "r²SCAN+rVV10": 2.84, "PBEsol": 2.58, "RPBE": 2.5}}, "agreement": "r²SCAN, r²SCAN+rVV10, PBEsol and RPBE put the lowest static barrier from 0.72 to 1.04 eV, a spread of 31% of r²SCAN's value.", "diffusivity in the fastest direction": {"direction, in r²SCAN at 400 °C": "within the (0 0 1) plane", "log₁₀ D, with D in m²/s": {"100 °C": {"r²SCAN": -21.1, "r²SCAN+rVV10": -20.6, "PBEsol": -16.9, "RPBE": -18.8}, "400 °C": {"r²SCAN": -14.9, "r²SCAN+rVV10": -14.7, "PBEsol": -12.6, "RPBE": -13.7}, "800 °C": {"r²SCAN": -12.1, "r²SCAN+rVV10": -11.9, "PBEsol": -10.6, "RPBE": -11.3}}, "activation energy at 400 °C, eV": {"r²SCAN": 1.03, "r²SCAN+rVV10": 0.99, "PBEsol": 0.71, "RPBE": 0.86}, "log₁₀ D₀ at 400 °C, with D₀ in m²/s": {"r²SCAN": -7.2, "r²SCAN+rVV10": -7.2, "PBEsol": -7.3, "RPBE": -7.3}}, "diffusivity in the slowest direction": {"direction, in r²SCAN at 400 °C": "along [0 0 1]", "log₁₀ D, with D in m²/s": {"100 °C": {"r²SCAN": -44.4, "r²SCAN+rVV10": -44.2, "PBEsol": -40.8, "RPBE": -39.6}, "400 °C": {"r²SCAN": -27.2, "r²SCAN+rVV10": -27.1, "PBEsol": -25.2, "RPBE": -24.6}, "800 °C": {"r²SCAN": -19.2, "r²SCAN+rVV10": -19.2, "PBEsol": -18.0, "RPBE": -17.6}}, "activation energy at 400 °C, eV": {"r²SCAN": 2.85, "r²SCAN+rVV10": 2.84, "PBEsol": 2.58, "RPBE": 2.5}, "log₁₀ D₀ at 400 °C, with D₀ in m²/s": {"r²SCAN": -5.8, "r²SCAN+rVV10": -5.9, "PBEsol": -5.9, "RPBE": -5.9}}, "log₁₀ of the permeability in the fastest direction, in atoms m⁻¹ s⁻¹": {"under Br₂": {"100 °C": {"r²SCAN": -42.6, "r²SCAN+rVV10": -39.3, "PBEsol": -31.2, "RPBE": -38.8}, "400 °C": {"r²SCAN": -15.8, "r²SCAN+rVV10": -14.0, "PBEsol": -9.5, "RPBE": -13.7}, "800 °C": {"r²SCAN": -3.3, "r²SCAN+rVV10": -2.2, "PBEsol": 0.6, "RPBE": -2.0}}, "under HBr and H₂": {"100 °C": {"r²SCAN": -50.3, "r²SCAN+rVV10": -46.9, "PBEsol": -38.7, "RPBE": -45.6}, "400 °C": {"r²SCAN": -20.3, "r²SCAN+rVV10": -18.4, "PBEsol": -13.9, "RPBE": -17.7}, "800 °C": {"r²SCAN": -6.3, "r²SCAN+rVV10": -5.1, "PBEsol": -2.3, "RPBE": -4.7}}}}, "the lowest form, in r²SCAN": {"form": "The guest is on a site of Ni, 0.59 Å from its centre. An atom of Ni (4.4 Å from the guest) lies off the sites, or shares one.", "guest's nearest atoms' distances, Å": {"Al": [2.25, 2.68, 2.68, 2.68, 2.74, 2.83, 2.83]}, "guest's Bader charge, e": -1.19, "guest's Bader volume, Å³": 24.0, "quanta of the guest's vibrations, meV": [14, 15, 28], "relaxation volume, Å³": 20.4, "strain energy of the fixed cell, eV": 0.15, "atoms around the guest (x y z from it, Å)": "Al 0.00 0.01 -2.25; Al 2.28 1.31 -0.47; Al -2.28 1.31 -0.47; Al 0.00 -2.64 -0.45; Al 0.00 2.38 1.34; Al -2.05 -1.19 1.55; Al 2.05 -1.19 1.55; Al 0.00 -0.09 3.04; Ni -2.03 1.20 2.08; Ni 2.03 1.20 2.08; Ni 0.00 -2.39 2.08"}, "the highest saddle for travel within the (0 0 1) plane, in r²SCAN": {"on a hop in which": "the guest moves 1.33 Å", "form": "The guest lies 2.15 Å from the nearest site, which is one of Al.", "guest's nearest atoms' distances, Å": {"Al": [2.48, 2.49, 2.59, 2.67, 2.73, 2.79, 2.83, 2.85], "Ni": [2.5, 2.84, 2.89, 3.0, 3.01]}, "guest's Bader charge, e": -1.13, "guest's Bader volume, Å³": 19.7, "quanta of the guest's vibrations across the path, meV": [15, 19], "relaxation volume, Å³": 17.1, "strain energy of the fixed cell, eV": 0.11, "atoms around the guest (x y z from it, Å)": "Al 1.87 1.52 -0.57; Al 1.87 -1.31 0.98; Ni 1.67 -1.09 -1.51; Al -0.43 -2.49 -0.55; Al -0.32 0.07 -2.65; Al -0.38 2.54 0.92; Al -2.43 1.27 -0.55; Al -2.42 -1.13 0.92; Ni 1.71 1.23 1.89; Al -0.31 0.05 2.83; Ni -0.30 2.41 -1.55; Ni -2.32 -1.11 -1.55; Ni -0.30 -2.30 1.92; Ni -2.31 1.22 1.90"}, "the highest saddle for travel in all three dimensions, in r²SCAN": {"on a hop in which": "an atom of Ni moves 2.93 Å", "form": "The guest is on a site of Al, 0.54 Å from its centre. Sites with no atom of their own within 0.7 Å: Ni (2.5 Å from the guest), Al (3.2 Å from the guest). An atom of Al (2.8 Å from the guest) lies off the sites, or shares one. An atom of Ni (3.3 Å from the guest) lies off the sites, or shares one. An atom of Al (3.7 Å from the guest) lies off the sites, or shares one.", "guest's nearest atoms' distances, Å": {"Ni": [2.35, 2.36, 2.45, 2.66, 2.77], "Al": [2.65, 2.75, 2.8, 2.82]}, "guest's Bader charge, e": -0.67, "guest's Bader volume, Å³": 19.4, "quanta of the guest's vibrations, meV": [14, 19, 22], "relaxation volume, Å³": 19.6, "strain energy of the fixed cell, eV": 0.14, "atoms around the guest (x y z from it, Å)": "Ni 0.14 -2.34 -0.16; Ni -1.96 1.29 -0.22; Ni 2.13 1.20 -0.19; Al -2.05 -1.14 -1.22; Ni 0.09 2.32 1.30; Al 0.09 -0.19 2.75; Ni 2.20 -1.09 1.28; Al 0.10 2.52 -1.23; Al 2.27 -1.14 -1.23; Ni -1.28 -2.16 2.08; Al -2.01 1.40 2.28; Al 2.24 1.32 2.25; Al 0.11 -2.26 -2.61; Al -1.91 1.23 -2.64"}, "path": {"about": "These hops can be repeated without end, with any steps between forms that differ by under 0.35 Å, which are taken to have no barrier and aren't listed. Energies here are r²SCAN's with the quicker settings, which can be 0.1 eV or more off, over form A, which is the lowest. A form with no energy wasn't fully relaxed in DFT, and its shape may be a learned potential's. A is in none of these hops, so the barrier includes their forms' height over it, and reaching them from A may cost more.", "forms": {"A": {"energy, eV": 0.0, "form": "The guest is on a site of Ni, 0.59 Å from its centre. An atom of Ni (4.4 Å from the guest) lies off the sites, or shares one.", "guest's nearest atoms' distances, Å": {"Al": [2.25, 2.68, 2.68, 2.68, 2.74, 2.83, 2.83]}}, "B": {"energy, eV": 0.33, "form": "The guest lies 0.87 Å from the nearest site, which is one of Al. Site with no atom of its own within 0.7 Å: Al (0.9 Å from the guest). An atom of Al (2.8 Å from the guest) lies off the sites, or shares one.", "guest's nearest atoms' distances, Å": {"Ni": [2.34, 2.37, 2.62, 2.87], "Al": [2.51, 2.76, 2.8, 2.8]}}, "C": {"energy, eV": null, "form": "The guest is on a site of Al, 0.52 Å from its centre. An atom of Al (2.8 Å from the guest) lies off the sites, or shares one.", "guest's nearest atoms' distances, Å": {"Ni": [2.33, 2.36, 2.75, 2.85, 2.87], "Al": [2.53, 2.78, 2.97, 2.98]}}, "D": {"energy, eV": null, "form": "The guest lies 1.57 Å from the nearest site, which is one of Al. Sites with no atom of their own within 0.7 Å: Al (1.6 Å from the guest), Al (1.6 Å from the guest). An atom of Al (2.4 Å from the guest) lies off the sites, or shares one. An atom of Al (2.4 Å from the guest) lies off the sites, or shares one.", "guest's nearest atoms' distances, Å": {"Ni": [2.33, 2.33], "Al": [2.39, 2.4, 2.86, 2.88, 2.93, 2.95]}}, "E": {"energy, eV": null, "form": "The guest lies 1.81 Å from the nearest site, which is one of Al. Site with no atom of its own within 0.7 Å: Al (1.8 Å from the guest). An atom of Al (2.5 Å from the guest) lies off the sites, or shares one.", "guest's nearest atoms' distances, Å": {"Ni": [2.53, 2.53, 2.53], "Al": [2.53, 2.57, 2.57, 2.58, 2.79, 2.79, 2.8, 3.12]}}}, "hops": [{"from": "B", "to": "C", "top, eV": null, "note": "No saddle was shown to join these forms. The path is a learned potential's or a straight one, which DFT checked only by single points."}, {"from": "C", "to": "B", "top, eV": null, "note": "No saddle was shown to join these forms. The path is a learned potential's or a straight one, which DFT checked only by single points."}, {"from": "B", "to": "D", "top, eV": null, "note": "No saddle was shown to join these forms. The path is a learned potential's or a straight one, which DFT checked only by single points."}, {"from": "D", "to": "E", "in which": "the guest moves 1.33 Å", "top, eV": 1.09}, {"from": "E", "to": "D", "in which": "the guest moves 1.33 Å", "top, eV": 1.09}, {"from": "D", "to": "B", "top, eV": null, "note": "No saddle was shown to join these forms. The path is a learned potential's or a straight one, which DFT checked only by single points."}]}, "notes_on_the_results": {"doubts": ["In the lowest interstitial at least one of the host's atoms has left its own site, which may take a high barrier. The values assume that such an atom stays near, though it may go off altogether and leave the guest with a vacancy.", "At a limiting saddle it's mostly the host's atoms that move, so its prefactor assumes a quantum of 20 meV for them."]}, "run_times": ["a perfect crystal, relaxed in r²SCAN in VASP, 4 runs (1 to 5 atoms): 50 to 690 s each on 32 vCPUs (AMD EPYC).", "a perfect crystal, relaxed in PBEsol in VASP, 3 runs (1 to 5 atoms): 27 to 239 s each on 32 vCPUs (AMD EPYC, Intel Xeon).", "a perfect crystal, relaxed in RPBE in VASP, 3 runs (1 to 5 atoms): 27 to 380 s each on 32 vCPUs (AMD EPYC).", "a perfect crystal, relaxed in r²SCAN+rVV10 in VASP, 3 runs (1 to 5 atoms): 52 to 560 s each on 32 vCPUs (AMD EPYC, Intel Xeon).", "a reference gas, relaxed in r²SCAN in VASP, with its vibrations, 3 runs (2 atoms): 171 to 225 s each on 16 vCPUs (AMD EPYC).", "a reference gas, relaxed in PBEsol in VASP, with its vibrations, 3 runs (2 atoms): 78 to 195 s each on 16 vCPUs (AMD EPYC).", "a reference gas, relaxed in RPBE in VASP, with its vibrations, 3 runs (2 atoms): 80 to 177 s each on 16 vCPUs (AMD EPYC).", "a reference gas, relaxed in r²SCAN+rVV10 in VASP, with its vibrations, 3 runs (2 atoms): 389 to 766 s each on 16 vCPUs (AMD EPYC).", "single points in r²SCAN and r²SCAN+rVV10 in VASP, with Bader charges by critic2, and r²SCAN's levels on the fine mesh, 5 runs (90 to 91 atoms): 1,713 to 7,609 s each on 32 vCPUs (AMD EPYC, Intel Xeon).", "a PBEsol single point in VASP, on the coarse mesh, 5 runs (90 to 91 atoms): 323 to 601 s each on 16 vCPUs (AMD EPYC, Intel Xeon).", "a RPBE single point in VASP, on the coarse mesh, 5 runs (90 to 91 atoms): 296 to 661 s each on 16 vCPUs (AMD EPYC, Intel Xeon).", "a search for forms and paths with the learned potential PET-MAD-S 1.6, which only proposes structures (91 atoms): 1,748 s on 8 vCPUs (AMD EPYC).", "a search for forms and paths with the learned potential PET-OMat-S 1.0, which only proposes structures (91 atoms): 1,395 s on 8 vCPUs (AMD EPYC).", "the choice of the next runs, with any further paths from the learned potential PET-MAD-S 1.6, 10 runs: 3 to 90 s each on 4 vCPUs (AMD EPYC, Intel Xeon).", "a r²SCAN single point in VASP, to screen a proposed structure, 72 runs (91 atoms): 356 to 901 s each on 16 vCPUs (AMD EPYC, Intel Xeon).", "a r²SCAN relaxation in VASP, with the guest's force constants, 5 runs (91 atoms): 962 to 1,739 s each on 32 vCPUs (AMD EPYC, Intel Xeon).", "a r²SCAN search for a saddle in VASP, with the guest's force constants and a descent to its ends, 4 runs (91 atoms): 728 to 6,779 s each on 32 vCPUs (AMD EPYC).", "PBEsol single points in VASP, with and without spin, 2 runs (91 atoms): 1,278 to 1,718 s each on 16 vCPUs (AMD EPYC, Intel Xeon)."]}